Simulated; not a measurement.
{"material": "amorphous Si₆₁La₃₂Al₇ oxide", "family": "silicate, aluminate and oxynitride glasses", "design": {"Al": 7, "Mg": 0, "Sr": 0, "La": 32, "Y": 0, "Sc": 0, "Ta": 0, "Ti": 0, "nitrogen": 0}, "nominal_atomic_percent": {"Si": 21.75, "La": 11.41, "Al": 2.5, "O": 64.35}, "method": "One small cell of this glass, which a learned potential quenched from the melt. r²SCAN in the DFT code relaxed the atoms without spin, in a cell whose volume the potential had set, and HSE06 was run on the result. A gap lies between a cell's highest filled and lowest empty levels at Γ, so tail and defect states count. The formation energy is from the elements' crystals and O₂ and N₂ molecules, with no correction. The quench is many orders of magnitude faster than any real melt's, and the glass has no hydrogen or pores, so a deposited film may be denser or lighter. This composition may crystallise or unmix when it is really melted.", "check_against_measurements": "None of these values has been checked against measurements.", "atoms_in_the_cell": {"Al": 2, "La": 10, "O": 54, "Si": 18}, "shows_crystalline_order": false, "formation_energy_ev_per_atom": -3.236, "r2scan_gap_ev": 4.626, "hse06_gap_ev": 5.963, "relaxation": {"converged": true, "steps": 7, "energy_change_ev": -0.094, "largest_force_left_ev_per_angstrom": 0.045}, "structure_from_the_learned_potential": {"cubic_cell_side_angstrom": 10.75, "positions_angstrom": {"Al": [[4.082, 2.023, 0.518], [1.008, 6.495, 3.973]], "La": [[8.765, 8.585, 3.156], [4.533, 7.934, 3.391], [7.333, 5.256, 4.506], [0.338, 0.874, 0.595], [0.484, 9.734, 7.901], [3.398, 2.167, 7.42], [7.746, 2.42, 10.119], [6.941, 6.191, 0.657], [2.084, 5.98, 7.363], [5.968, 0.792, 4.075]], "O": [[8.852, 7.13, 5.092], [3.145, 8.511, 9.677], [8.085, 10.481, 4.43], [1.207, 10.252, 4.862], [9.014, 5.357, 6.912], [0.383, 5.831, 5.47], [3.002, 6.034, 10.186], [0.745, 3.114, 2.276], [7.12, 2.819, 3.606], [5.075, 5.495, 4.335], [3.239, 3.871, 3.224], [4.278, 3.746, 0.243], [2.73, 6.311, 4.079], [6.907, 4.007, 6.768], [2.831, 1.697, 1.752], [10.625, 7.551, 7.272], [9.435, 10.408, 6.796], [3.649, 1.248, 9.741], [7.65, 4.777, 9.276], [1.35, 1.198, 6.79], [9.701, 10.001, 9.894], [7.674, 8.315, 9.088], [4.654, 9.818, 5.301], [10.186, 2.536, 9.702], [5.237, 2.094, 5.938], [6.282, 2.023, 8.373], [1.716, 3.659, 10.506], [1.924, 1.935, 4.298], [8.748, 1.855, 1.525], [3.375, 4.182, 8.515], [7.218, 3.934, 1.185], [7.085, 6.876, 2.871], [6.778, 6.493, 7.378], [9.159, 4.182, 2.866], [0.169, 10.204, 2.39], [0.387, 8.097, 3.782], [6.0, 9.809, 2.308], [1.727, 10.493, 9.845], [3.593, 10.32, 7.885], [0.47, 5.754, 2.538], [5.637, 1.376, 1.096], [4.648, 9.977, 10.699], [8.455, 8.18, 0.778], [7.74, 1.597, 6.123], [5.644, 8.847, 7.468], [4.632, 7.257, 1.11], [10.151, 4.623, 0.446], [5.391, 7.077, 9.481], [7.25, 10.41, 10.697], [3.179, 7.995, 6.656], [3.088, 4.371, 5.867], [0.444, 4.924, 8.636], [10.118, 1.439, 4.972], [2.675, 9.145, 2.882]], "Si": [[0.205, 3.971, 9.878], [1.208, 9.466, 3.407], [9.875, 6.585, 6.227], [0.933, 1.062, 5.244], [4.209, 9.224, 6.759], [8.354, 9.226, 10.29], [3.565, 4.928, 4.447], [2.216, 2.674, 2.886], [10.548, 4.439, 2.017], [3.13, 4.401, 10.085], [8.881, 0.548, 5.606], [3.365, 10.272, 9.615], [8.032, 3.069, 2.308], [7.637, 5.142, 7.73], [5.874, 10.519, 0.849], [3.989, 7.341, 10.378], [6.371, 7.736, 8.331], [6.547, 2.397, 6.849]]}}, "structure_relaxed_by_dft": {"cubic_cell_side_angstrom": 10.75, "positions_angstrom": {"Al": [[4.071, 2.016, 0.549], [1.021, 6.49, 3.958]], "La": [[8.785, 8.617, 3.164], [4.517, 7.941, 3.353], [7.367, 5.237, 4.48], [0.346, 0.865, 0.605], [0.443, 9.737, 7.898], [3.398, 2.15, 7.436], [7.78, 2.434, 10.07], [6.987, 6.213, 0.626], [2.106, 5.977, 7.378], [5.918, 0.809, 4.051]], "O": [[8.875, 7.133, 5.059], [3.143, 8.481, 9.649], [8.051, 10.532, 4.401], [1.191, 10.246, 4.891], [9.02, 5.355, 6.864], [0.41, 5.829, 5.46], [3.001, 6.006, 10.204], [0.751, 3.112, 2.296], [7.104, 2.834, 3.559], [5.091, 5.524, 4.338], [3.246, 3.873, 3.251], [4.276, 3.727, 0.26], [2.747, 6.331, 4.059], [6.897, 4.037, 6.753], [2.826, 1.695, 1.795], [10.634, 7.552, 7.26], [9.397, 10.388, 6.753], [3.652, 1.235, 9.775], [7.709, 4.77, 9.244], [1.321, 1.194, 6.807], [9.65, 10.04, 9.88], [7.631, 8.294, 9.157], [4.637, 9.863, 5.326], [10.192, 2.519, 9.682], [5.227, 2.149, 5.915], [6.244, 2.057, 8.355], [1.726, 3.609, 10.503], [1.919, 1.933, 4.324], [8.762, 1.846, 1.495], [3.366, 4.161, 8.521], [7.238, 3.927, 1.138], [7.134, 6.846, 2.848], [6.817, 6.522, 7.376], [9.16, 4.169, 2.847], [0.162, 10.219, 2.431], [0.402, 8.097, 3.786], [6.008, 9.771, 2.321], [1.72, 10.468, 9.873], [3.589, 10.326, 7.902], [0.471, 5.747, 2.529], [5.594, 1.336, 1.178], [4.638, 9.941, 10.719], [8.47, 8.22, 0.807], [7.738, 1.631, 6.135], [5.65, 8.863, 7.478], [4.668, 7.236, 1.08], [10.173, 4.583, 0.444], [5.363, 7.027, 9.439], [7.225, 10.426, 10.728], [3.208, 7.986, 6.665], [3.102, 4.397, 5.875], [0.452, 4.91, 8.645], [10.107, 1.436, 4.958], [2.686, 9.185, 2.912]], "Si": [[0.22, 3.946, 9.87], [1.208, 9.473, 3.43], [9.902, 6.588, 6.2], [0.913, 1.058, 5.258], [4.206, 9.236, 6.77], [8.324, 9.251, 10.316], [3.58, 4.955, 4.454], [2.211, 2.685, 2.92], [10.556, 4.428, 2.013], [3.128, 4.375, 10.098], [8.857, 0.571, 5.592], [3.358, 10.253, 9.631], [8.041, 3.056, 2.27], [7.655, 5.155, 7.709], [5.847, 10.495, 0.876], [3.985, 7.311, 10.364], [6.348, 7.738, 8.335], [6.525, 2.432, 6.839]]}}, "run_times": ["a learned potential's quench at 7 K/ps in LAMMPS, 4 melts to a run, 4 runs (401 atoms): 3,905 to 4,040 s each on 4 vCPUs (AMD EPYC).", "a learned potential's quench of 6 small cells in LAMMPS (81 atoms): 223 s on 4 vCPUs (AMD EPYC).", "r²SCAN relaxation, 6 runs (79 to 84 atoms): 51 to 124 s each on 16 vCPUs (AMD EPYC, Intel Xeon).", "r²SCAN single point, 6 runs (79 to 84 atoms): 5 to 14 s each on 16 vCPUs (AMD EPYC, Intel Xeon).", "HSE06 single point, 6 runs (79 to 84 atoms): 13 to 23 s each on 16 vCPUs (AMD EPYC)."]}